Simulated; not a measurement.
{"formula": "MnPd5Au2", "space_group": "Pbam", "property": "Bader charges", "method": {"name": "r²SCAN, with Bader's analysis of the density", "program": "our DFT code", "known_error": "In our tests on over 100 crystals, our DFT code's and VASP's mean charges of an element differed by 0.01 e in the median, and by about 0.3 e at most, in perchlorates, where our DFT code's match a calculation with all the electrons."}, "notes": ["Sites are numbered by element in the order of the structure's list, and are given only where an element's atoms differ by 0.05 e or more.", "A Bader charge is not an oxidation state: in a salt it's usually smaller, and in an alloy it also counts how the atoms share the space.", "Our own script averages the atoms' charges, and gives any maximum of the density on a bond between two like atoms of a non-metal or metalloid to those atoms.", "Electrons between the atoms, as in an electride, count as an atom's unless the density has a maximum there.", "The values leave out spin–orbit coupling.", "The remaining notes are on the crystal's structure and ground state.", "r²SCAN can give a metal moments that are too large, or that the real one lacks, and can choose the wrong order."], "values": {"mean_charges_e": {"Mn": 1.04, "Pd": -0.09, "Au": -0.31}, "charges_of_unlike_sites_e": {"Pd1": -0.09, "Pd2": -0.05, "Pd3": -0.11}, "mean_basin_volumes_Å3": {"Mn": 10.8, "Pd": 15.6, "Au": 17.8}}, "structure": {"cell": {"a": 5.584, "b": 11.154, "c": 3.987}, "sites": [["Mn", "2a", 0, 0, 0], ["Pd", "2c", 0, 0.5, 0], ["Pd", "4g", 0.006, 0.2471, 0], ["Pd", "4h", 0.2421, 0.8778, 0.5], ["Au", "4h", 0.2443, 0.6257, 0.5]], "relaxed_in": "r²SCAN", "starting_structure": "a guess, made by putting other elements into another crystal's structure, and relaxing or resizing it with learned potentials"}, "ground_state": {"method": "r²SCAN", "program": "our DFT code", "energy_above_hull_meV_per_atom": 0, "magnetic_order": "antiferromagnetic"}, "run_times": {"this_property": ["Our DFT code, r²SCAN single point with Bader charges (16 atoms, 378 k-points, spin-polarised): 2.3 min on 16 vCPUs (Intel Xeon)."]}}